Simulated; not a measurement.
{"material": "P6₃/mmc K₃As(0001) on R-3m SnSb₂Te₄(0001)", "family": "junctions of semiconductors and insulators", "design": {"substrate": "SnSb2Te4", "film": "K3As", "fit": 1}, "method": "One abrupt interface between two stoichiometric slabs in vacuum, at 0 K, with the film strained to the substrate. Indices are on the axes of each space group's standard setting. Each crystal was relaxed beforehand in r²SCAN+rVV10 in VASP. The learned potential PET-MAD ranked its faces and endings, and with D3 chose the arrangement, and but for magnetic metals and some other magnets set the film's thinning and inner displacements and each slab's far face, which DFT holds as they are. r²SCAN+rVV10 in our DFT code (PAW, 480 eV, dipole correction) relaxed up to 6 Å on each side of the interface, and the same atoms of each slab alone, for up to three pairs of endings. The values are those of the pair with the highest work of separation less the cost of its two cuts, which is the potential's less what the bare slabs gain in DFT. Band edges are those of the unstrained bulk crystals in HSE06, plus any spin–orbit shift from r²SCAN in VASP, lined up by the atoms' potentials in each slab's middle, and followed to the interface along any field there.", "check_against_measurements": {"summary": "The valence offsets were compared with published measurements on 103 pairs, whatever face was measured, and the conduction offsets on 40, many of them derived from measured gaps. They were 0.91 and 0.93 eV off (root mean square). Half of the valence offsets were within 0.38 eV, but 19 missed by over 1 eV, and the worst by 3.9 eV. Sorted afterwards, those with a face that is said to be made neutral by a partly filled plane, or with a warning of a field, did no better than predicting no change, and those with a gap of over 6 eV were about 1.2 eV off. The work and the dipole are unchecked. About a fifth of the library was added after this comparison: most of its magnets, ordered alloys and semimetals, every crystal of over 24 atoms, and those with Pr, Nd or a noble gas.", "properties": {"valence offset": {"bar": "missed, with a mean error in a change of 0.92 eV, against a bar of 0.35 and 1.76 for predicting no change", "least_change_taken_as_resolved": "0.95 eV"}, "conduction offset": {"bar": "missed, with a mean error in a change of 0.70 eV, against a bar of 0.35 and 1.42 for predicting no change", "least_change_taken_as_resolved": "0.95 eV"}}}, "known_limit": "Our DFT code often warns that a k-mesh, which is shifted off Γ, lacks the crystal's symmetry. For 107 bulk crystals with that warning, the HSE06 gaps were within 0.1 eV of VASP's. Its effect on the slabs is untested.", "warnings": ["Spin–orbit coupling may close or invert SnSb₂Te₄'s gap, which these edges don't allow for, so they may be out by a few tenths of an eV.", "Nothing tests how far the two crystals would react in time, or whether this interface could be grown. Other faces, endings or oxygen contents can give very different values."], "caution": "Some of these results are doubtful; see the notes after them.", "substrate": {"formula": "SnSb2Te4", "space_group": "R-3m", "lattice_lengths_A": [4.333, 4.333, 42.31], "face": "(0001)", "cells_in_the_ending": 1, "outer_planes_before_relaxing": "Te, Sb at 1.7 Å", "on_the_relaxed_bare_face": "each element's outermost atom lies at a depth of 0.0 Å for Te, 1.7 Å for Sb and 5.5 Å for Sn", "hse06_gap_eV": 0.22, "r2scan_rvv10_gap_without_spin_orbit_coupling_eV": 0.43, "spin_orbit_coupling_included": true, "bare_ionisation_energy_eV": 4.77, "bare_electron_affinity_eV": 4.55}, "film": {"formula": "K3As", "space_group": "P6_3/mmc", "lattice_lengths_A": [5.755, 5.755, 10.17], "face": "(0001)", "cells_in_the_ending": 1, "outer_planes_before_relaxing": "K, KAs at 1.7 Å", "on_the_relaxed_bare_face": "each element's outermost atom lies at a depth of 0.0 Å for K and 1.8 Å for As", "note": "The lattice lengths are the unstrained crystal's, and the bare levels the strained film's.", "hse06_gap_eV": 0.73, "r2scan_rvv10_gap_without_spin_orbit_coupling_eV": 0.5, "spin_orbit_coupling_included": true, "bare_ionisation_energy_eV": 2.41, "bare_electron_affinity_eV": 1.68}, "fit": "4 cells of K₃As(0001) on 7 of SnSb₂Te₄(0001), with [1-210] along [41-50], in 113.8 Å² and 178 atoms; the film is strained by −0.4% and −0.4% in the plane and +0.1% along its normal", "values": {"valence_offset_eV": 0.22, "conduction_offset_eV": 0.73, "work_of_separation_J_per_m2": 0.45, "shortest_distance_across_A": 3.4, "interface_dipole_eV": -2.14, "alignment": "a broken gap (type III), with the lower conduction edge in SnSb₂Te₄ and the higher valence edge in K₃As"}, "standard_errors": {"valence_offset_eV": 0.2, "conduction_offset_eV": 0.2, "interface_dipole_eV": 0.2}, "definitions": {"valence_offset_eV": "The film's valence edge less the substrate's.", "conduction_offset_eV": "The film's conduction edge less the substrate's.", "work_of_separation_J_per_m2": "The energy to part the interface into two relaxed slabs, with the film still strained.", "shortest_distance_across_A": "The shortest distance between an atom of the substrate and one of the film.", "interface_dipole_eV": "How far joining raises the film's levels against the substrate's, from where a common vacuum level puts them.", "standard_errors": "Rough allowances for tied endings, a field in a slab, charge in r²SCAN's bands or a semimetal's gap on the k-mesh. They aren't statistical, and leave out the method's own error."}, "search": ["the learned potential PET-MAD, with D3's dispersion, relaxed 32 placings, and has a work of separation of 0.61 J/m² for this one", "SnSb₂Te₄ ends, before relaxing and in one cell of its face, in Te, Sb at 1.7 Å", "K₃As ends, before relaxing and in one cell of its face, in K, KAs at 1.7 Å"], "other_endings": [], "bonding": "shortest distance across 3.40 Å (K–Te, the film's atom first); contacts within 1.17 times their covalent radii and 0.7 Å of both atoms' shortest: K–Te 13.2 per nm² at 3.40–3.97 Å", "structure": {"cell_A": [[-2.166, 11.257, 0.0], [-8.666, -7.505, 0.0], [0.0, 0.0, 64.8]], "symbols": "Te Sb Te Sn Te Sb Te Te Sb Te Sn Te Sb Te Te Sb Te Sn Te Sb Te Te Sb Te Sn Te Sb Te Te Sb Te Sn Te Sb Te Te Sb Te Sn Te Sb Te Te Sb Te Sn Te Sb Te Te Sb Te Sn Te Sb Te Te Sb Te Sn Te Sb Te Te Sb Te Sn Te Sb Te Te Sb Te Sn Te Sb Te Te Sb Te Sn Te Sb Te Te Sb Te Sn Te Sb Te Te Sb Te Sn Te Sb Te K K As K K K As K K K As K K K As K K K As K K K As K K K As K K K As K K K As K K K As K K K As K K K As K K K As K K K As K K K As K K K As K K K As K K K As K K K As K K K As K", "substrate_atoms": 98, "positions_from_the_learned_potential_A": [[-4.33, -2.5, 6.54], [-6.5, -3.75, 8.2], [-6.5, -1.25, 10.19], [-4.33, -2.5, 12.06], [-6.5, -3.75, 13.94], [-6.5, -1.25, 15.92], [-4.33, -2.5, 17.57], [-6.5, -3.75, 20.65], [-6.5, -1.25, 22.31], [-4.33, -2.5, 24.28], [-6.5, -3.75, 26.16], [-6.49, -1.23, 28.11], [-4.38, -2.54, 29.98], [-4.34, -0.0, 31.69], [-6.5, 1.25, 6.54], [-8.66, 0.01, 8.2], [-8.67, 2.5, 10.19], [-6.5, 1.25, 12.06], [-8.67, 0.0, 13.94], [-8.67, 2.5, 15.92], [-6.5, 1.25, 17.57], [-8.67, 0.0, 20.65], [-8.67, 2.5, 22.31], [-6.5, 1.25, 24.28], [-8.67, -0.0, 26.16], [-8.67, 2.49, 28.1], [-6.5, 1.3, 29.98], [-6.5, 3.86, 31.71], [-2.16, 1.25, 6.54], [-4.33, 0.01, 8.2], [-4.33, 2.5, 10.19], [-2.17, 1.25, 12.06], [-4.33, 0.0, 13.94], [-4.33, 2.5, 15.92], [-2.17, 1.25, 17.57], [-4.33, 0.0, 20.65], [-4.33, 2.5, 22.31], [-2.17, 1.25, 24.28], [-4.33, -0.0, 26.16], [-4.33, 2.48, 28.11], [-2.13, 1.22, 29.98], [-2.14, 3.74, 31.77], [-4.33, 5.01, 6.54], [-6.5, 3.76, 8.2], [-6.5, 6.26, 10.19], [-4.33, 5.0, 12.06], [-6.5, 3.75, 13.94], [-6.5, 6.25, 15.92], [-4.33, 5.0, 17.57], [-6.5, 3.75, 20.65], [-6.5, 6.25, 22.31], [-4.33, 5.0, 24.28], [-6.5, 3.75, 26.16], [-6.48, 6.25, 28.1], [-4.32, 5.04, 30.04], [-4.35, 7.48, 31.78], [-8.66, 5.01, 6.54], [-8.66, -7.5, 8.2], [-8.67, -5.0, 10.19], [-8.67, 5.0, 12.06], [-10.83, 3.75, 13.94], [-8.67, -5.0, 15.92], [-8.67, 5.0, 17.57], [-10.83, 3.75, 20.65], [-8.67, -5.0, 22.31], [-8.67, 5.0, 24.28], [0.0, 0.0, 26.16], [-8.67, -4.99, 28.11], [-8.67, 5.0, 30.01], [-6.6, -3.81, 31.71], [-8.66, -2.5, 6.54], [-2.16, 3.76, 8.2], [-2.17, 6.26, 10.19], [-8.67, -2.5, 12.06], [-2.17, 3.75, 13.94], [-2.17, 6.25, 15.92], [-8.67, -2.5, 17.57], [-2.17, 3.75, 20.65], [-2.17, 6.25, 22.31], [-8.67, -2.5, 24.28], [-2.17, 3.75, 26.16], [-2.17, 6.25, 28.06], [-8.72, -2.51, 30.05], [-8.68, 0.03, 31.78], [-2.16, 8.76, 6.54], [-4.33, 7.51, 8.2], [-2.17, -1.25, 10.19], [-2.17, 8.76, 12.06], [-4.33, 7.5, 13.94], [-2.17, -1.25, 15.92], [-2.17, 8.76, 17.57], [-4.33, 7.5, 20.65], [-2.17, -1.25, 22.31], [-2.17, 8.76, 24.28], [-4.33, 7.5, 26.16], [-2.18, -1.25, 28.11], [-2.14, 8.71, 30.04], [-10.74, 3.7, 31.71], [-5.4, -3.13, 58.26], [-5.39, 5.62, 56.5], [-4.31, 8.74, 56.5], [-5.39, -3.14, 54.76], [-4.31, 8.75, 53.07], [-5.39, 5.62, 51.36], [-5.39, -3.13, 51.36], [-4.31, 8.75, 49.65], [-5.39, -3.13, 47.98], [-5.39, 5.62, 46.27], [-4.31, 8.75, 46.27], [-5.39, -3.13, 44.56], [-4.31, 8.75, 42.89], [-5.39, 5.62, 41.18], [-5.39, -3.13, 41.18], [-4.31, 8.75, 39.47], [-5.46, -3.36, 37.6], [-5.58, 5.43, 35.11], [-4.28, 8.81, 36.17], [-4.71, -2.43, 34.15], [-2.15, 6.25, 58.26], [-8.64, -3.76, 56.5], [-7.56, -0.64, 56.5], [-2.14, 6.24, 54.76], [-7.56, -0.63, 53.07], [-8.64, -3.76, 51.36], [-2.14, 6.25, 51.36], [-7.56, -0.63, 49.65], [-2.14, 6.25, 47.98], [-8.64, -3.76, 46.27], [-7.56, -0.63, 46.27], [-2.14, 6.25, 44.56], [-7.56, -0.63, 42.89], [-8.64, -3.76, 41.18], [-2.14, 6.25, 41.18], [-7.56, -0.63, 39.47], [-2.14, 6.25, 37.63], [-8.4, -3.81, 35.12], [-7.52, -0.71, 36.18], [-2.16, 6.23, 34.28], [-6.48, 2.49, 58.26], [-4.31, -0.01, 56.5], [-3.23, 3.11, 56.5], [-6.48, 2.49, 54.76], [-3.23, 3.12, 53.07], [-4.31, -0.01, 51.36], [-6.48, 2.49, 51.36], [-3.23, 3.12, 49.65], [-6.48, 2.49, 47.98], [-4.31, -0.01, 46.27], [-3.23, 3.12, 46.27], [-6.48, 2.49, 44.56], [-3.23, 3.12, 42.89], [-4.31, -0.01, 41.18], [-6.48, 2.49, 41.18], [-3.23, 3.12, 39.47], [-6.65, 2.67, 37.61], [-4.31, -0.01, 36.94], [-3.33, 3.11, 36.18], [-6.24, 1.53, 34.16], [-1.06, 0.62, 58.26], [-9.72, 1.87, 56.5], [-8.64, 4.99, 56.5], [-1.06, 0.62, 54.76], [-8.64, 5.0, 53.07], [-9.73, 1.87, 51.36], [-1.06, 0.62, 51.36], [-8.64, 5.0, 49.65], [-1.06, 0.62, 47.98], [-9.73, 1.87, 46.27], [-8.64, 5.0, 46.27], [-1.06, 0.62, 44.56], [-8.64, 5.0, 42.89], [-9.73, 1.87, 41.18], [-1.06, 0.62, 41.18], [-8.64, 5.0, 39.47], [-0.83, 0.66, 37.6], [-9.82, 2.12, 35.11], [-8.66, 5.0, 36.24], [-2.05, 0.88, 34.15]], "relaxed_positions_A": [[-4.33, -2.5, 6.54], [-6.5, -3.75, 8.2], [-6.5, -1.25, 10.19], [-4.33, -2.5, 12.06], [-6.5, -3.75, 13.94], [-6.5, -1.25, 15.92], [-4.33, -2.5, 17.57], [-6.5, -3.75, 20.65], [-6.5, -1.25, 22.31], [-4.33, -2.5, 24.28], [-6.5, -3.75, 26.16], [-6.51, -1.25, 28.09], [-4.38, -2.51, 29.95], [-4.33, -0.0, 31.63], [-6.5, 1.25, 6.54], [-8.66, 0.01, 8.2], [-8.67, 2.5, 10.19], [-6.5, 1.25, 12.06], [-8.67, 0.0, 13.94], [-8.67, 2.5, 15.92], [-6.5, 1.25, 17.57], [-8.67, 0.0, 20.65], [-8.67, 2.5, 22.31], [-6.5, 1.25, 24.28], [-8.67, 0.0, 26.16], [-8.69, 2.49, 28.07], [-6.51, 1.31, 29.95], [-6.5, 3.85, 31.65], [-2.16, 1.25, 6.54], [-4.33, 0.01, 8.2], [-4.33, 2.5, 10.19], [-2.17, 1.25, 12.06], [-4.33, 0.0, 13.94], [-4.33, 2.5, 15.92], [-2.17, 1.25, 17.57], [-4.33, 0.0, 20.65], [-4.33, 2.5, 22.31], [-2.17, 1.25, 24.28], [-4.33, 0.0, 26.16], [-4.33, 2.5, 28.09], [-2.14, 1.25, 29.96], [-2.15, 3.71, 31.77], [-4.33, 5.01, 6.54], [-6.5, 3.76, 8.2], [-6.5, 6.26, 10.19], [-4.33, 5.0, 12.06], [-6.5, 3.75, 13.94], [-6.5, 6.25, 15.92], [-4.33, 5.0, 17.57], [-6.5, 3.75, 20.65], [-6.5, 6.25, 22.31], [-4.33, 5.0, 24.28], [-6.5, 3.75, 26.16], [-6.48, 6.25, 28.07], [-4.32, 5.07, 30.06], [-4.35, 7.51, 31.77], [-8.66, 5.01, 6.54], [-8.66, -7.5, 8.2], [-8.67, -5.0, 10.19], [-8.67, 5.0, 12.06], [-10.83, 3.75, 13.94], [-8.67, -5.0, 15.92], [-8.67, 5.0, 17.57], [-10.83, 3.75, 20.65], [-8.67, -5.0, 22.31], [-8.67, 5.0, 24.28], [0.0, 0.0, 26.16], [-8.68, -4.98, 28.07], [-8.68, 5.01, 29.96], [-6.57, -3.81, 31.65], [-8.66, -2.5, 6.54], [-2.16, 3.76, 8.2], [-2.17, 6.26, 10.19], [-8.67, -2.5, 12.06], [-2.17, 3.75, 13.94], [-2.17, 6.25, 15.92], [-8.67, -2.5, 17.57], [-2.17, 3.75, 20.65], [-2.17, 6.25, 22.31], [-8.67, -2.5, 24.28], [-2.17, 3.75, 26.16], [-2.17, 6.25, 28.05], [-8.73, -2.5, 30.06], [-8.63, 0.01, 31.77], [-2.16, 8.76, 6.54], [-4.33, 7.51, 8.2], [-2.17, -1.25, 10.19], [-2.17, 8.76, 12.06], [-4.33, 7.5, 13.94], [-2.17, -1.25, 15.92], [-2.17, 8.76, 17.57], [-4.33, 7.5, 20.65], [-2.17, -1.25, 22.31], [-2.17, 8.76, 24.28], [-4.33, 7.5, 26.16], [-2.17, -1.26, 28.09], [-2.14, 8.72, 30.06], [-10.72, 3.7, 31.66], [-5.4, -3.14, 58.22], [-5.4, 5.62, 56.46], [-4.32, 8.74, 56.46], [-5.4, -3.14, 54.72], [-4.32, 8.75, 53.03], [-5.4, 5.62, 51.32], [-5.4, -3.14, 51.32], [-4.32, 8.75, 49.61], [-5.4, -3.14, 47.94], [-5.4, 5.62, 46.23], [-4.32, 8.75, 46.23], [-5.4, -3.14, 44.52], [-4.32, 8.75, 42.85], [-5.4, 5.62, 41.14], [-5.4, -3.14, 41.14], [-4.32, 8.75, 39.43], [-5.49, -3.37, 37.64], [-5.56, 5.52, 35.13], [-4.3, 8.81, 36.1], [-4.89, -2.37, 34.23], [-2.15, 6.24, 58.22], [-8.65, -3.76, 56.46], [-7.57, -0.64, 56.46], [-2.15, 6.24, 54.72], [-7.57, -0.64, 53.03], [-8.65, -3.76, 51.32], [-2.15, 6.24, 51.32], [-7.57, -0.64, 49.61], [-2.15, 6.24, 47.94], [-8.65, -3.76, 46.23], [-7.57, -0.64, 46.23], [-2.15, 6.24, 44.52], [-7.57, -0.64, 42.85], [-8.65, -3.76, 41.14], [-2.15, 6.24, 41.14], [-7.57, -0.64, 39.43], [-2.15, 6.25, 37.67], [-8.48, -3.85, 35.12], [-7.52, -0.69, 36.11], [-2.16, 6.24, 34.3], [-6.49, 2.49, 58.22], [-4.32, -0.01, 56.46], [-3.23, 3.11, 56.46], [-6.48, 2.49, 54.72], [-3.24, 3.12, 53.03], [-4.32, -0.01, 51.32], [-6.48, 2.49, 51.32], [-3.24, 3.12, 49.61], [-6.48, 2.49, 47.94], [-4.32, -0.01, 46.23], [-3.24, 3.12, 46.23], [-6.48, 2.49, 44.52], [-3.24, 3.12, 42.85], [-4.32, -0.01, 41.14], [-6.48, 2.49, 41.14], [-3.24, 3.12, 39.43], [-6.65, 2.69, 37.64], [-4.32, -0.01, 37.03], [-3.31, 3.11, 36.1], [-6.08, 1.67, 34.23], [-1.07, 0.62, 58.22], [-9.73, 1.87, 56.46], [-8.65, 4.99, 56.46], [-1.07, 0.61, 54.72], [-8.65, 4.99, 53.03], [-9.73, 1.87, 51.32], [-1.07, 0.62, 51.32], [-8.65, 4.99, 49.61], [-1.07, 0.62, 47.94], [-9.73, 1.87, 46.23], [-8.65, 4.99, 46.23], [-1.07, 0.62, 44.52], [-8.65, 4.99, 42.85], [-9.73, 1.87, 41.14], [-1.07, 0.62, 41.14], [-8.65, 4.99, 39.43], [-0.82, 0.65, 37.64], [-9.75, 2.06, 35.13], [-8.65, 4.99, 36.19], [-2.0, 0.68, 34.23]], "largest_force_eV_per_A": 0.024}, "notes_on_the_results": {"warnings": ["In r²SCAN's narrower gaps the two crystals' bands overlap, so charge that passes between them may make the offsets too small."]}, "run_times": ["structure search with the learned potential PET-MAD and D3 (178 atoms): 131 s on 16 vCPUs (Intel Xeon).", "r²SCAN+rVV10 potentials and edges of a bulk crystal in our DFT code, 2 runs (7 to 8 atoms): 5 to 6 s each on 16 vCPUs (AMD EPYC).", "HSE06 band edges of a bulk crystal in our DFT code, 2 runs (7 to 8 atoms): 9 to 11 s each on 16 vCPUs (AMD EPYC).", "r²SCAN+rVV10 relaxation of a slab in our DFT code, 3 runs (80 to 178 atoms): 52 to 1,671 s each on 16 vCPUs (AMD EPYC, Intel Xeon).", "r²SCAN+rVV10 single point of a slab in our DFT code, 3 runs (80 to 178 atoms): 34 to 550 s each on 16 vCPUs (AMD EPYC, Intel Xeon)."]}